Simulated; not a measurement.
{"formula": "Co2Ta9Se6", "space_group": "P-62m", "property": "magnetic ground state among collinear orders", "method": {"name": "r²SCAN", "program": "dft", "known_error": "On metals of V to Ni other than oxides and halides in our tests, it told rightly whether a magnet has a net moment or is an antiferromagnet in 82 of 96, made strong magnets' net moments 14% too large on average, and gave moments to 13 of 22 that have no magnetic order. Its competing phases and elements may have used any of our builds. Put on one zero, their energies agreed within 0.13 meV per atom in nine of ten, but about one magnetic run in fifty ended in another state."}, "notes": ["The moments are spins alone, and a site's is that within a sphere whose radius is about 0.4 of its atom's shortest bond.", "A label such as Ta1 counts that element's sites, in the structure's order.", "The values with spin–orbit coupling rest on a further run, with no atom moved and the spins started along c. All the others leave it out.", "Plain r²SCAN's moments in the antiferromagnetic metals that we tested were about right where the measured ones are large, but 1 to 2 μB too high where those are about 2 μB or less. Plain r²SCAN also gives moments, small or large, to many metals that have no magnetic order."], "caution": "Some of these results are doubtful; see the notes after them.", "structure": {"cell": {"a": 10.431, "c": 3.433}, "sites": [["Co", "2c", "1/3", "2/3", 0], ["Ta", "3f", 0.456, 0, 0], ["Ta", "6k", 0.2054, 0.732, 0.5], ["Se", "3f", 0.7105, 0, 0], ["Se", "3g", 0.2643, 0, 0.5]], "relaxed_in": "r²SCAN", "starting_structure": "a guess, made by putting other elements into another crystal's structure, and relaxing or resizing it with learned potentials"}, "values": {"magnetic_order": "antiferromagnetic", "kind_of_order_is_decided_in_this_method": true, "net_moment_μB_per_formula_unit": 0.0, "site_moments_μB": {"Co": [0.87, -0.87], "Ta1": [0.1, -0.1]}, "with_spin_orbit": {"sizes_of_spin_moments_μB": {"Co": 0.85}}, "without_it_on_the_same_k_points": {"sizes_of_spin_moments_μB": {"Co": 0.87}}, "list_of_orders": [{"order": "the ground state's order (spins opposed in all of the Co–Co pairs at 3.44 Å and none at 6.02 Å)", "energy_meV_per_magnetic_atom": -44}, {"order": "spins opposed in all of the Co–Co pairs at 3.44 Å and 1/3 at 6.02 Å", "energy_meV_per_magnetic_atom": -40}, {"order": "spins opposed in all of the Co–Co pairs at 3.44 Å and 2/3 at 6.02 Å", "energy_meV_per_magnetic_atom": -27}, {"order": "spins opposed in all of the Co–Co pairs at 3.44 Å and all at 6.02 Å (0.7 μB on Co)", "energy_meV_per_magnetic_atom": -10.1}, {"order": "parallel spins (0.5 μB on Co)", "energy_meV_per_magnetic_atom": 0}]}, "ground_state": {"method": "r²SCAN", "program": "dft", "energy_above_hull_meV_per_atom": 16}, "notes_on_the_results": {"notes": ["By their coarse meshes of k-points, the list's energies can be several meV off.", "Spins are opposed in all of the Co–Co pairs at 3.43 Å. The spins form alternating (001) layers, 3.4 Å apart.", "This is the lowest state found from 16 collinear starts. The list's distances and energies, per Co, are from rougher runs with fewer k-points, on the structure relaxed from parallel spins. With the two compared states relaxed and with the full k-points, this state lies 49 meV per Co below parallel spins. The list leaves out further states, from +7.5 up."]}}